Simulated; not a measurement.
{"formula": "PmZn3P3", "space_group": "P6_3/mmc", "property": "Bader charges", "method": {"name": "r²SCAN, with Bader's analysis of the density", "program": "our DFT code", "known_error": "In our tests on ten compounds of lanthanides with 4f in the core, our DFT code's charge on the lanthanide was 0.03 to 0.08 e higher than VASP's, and no other element's differed by more."}, "notes": ["Sites are numbered by element in the order of the structure's list, and are given only where an element's atoms differ by 0.05 e or more.", "A Bader charge is not an oxidation state: in a salt it's usually smaller, and in an alloy it also counts how the atoms share the space.", "Our own script averages the atoms' charges, and gives any maximum of the density on a bond between two like atoms of a non-metal or metalloid to those atoms.", "The remaining notes are on the crystal's structure and ground state.", "Pm is calculated as trivalent, with its 4f electrons held in the core, so their moment and levels are left out. Its PAW file is pslibrary's, regenerated with an added f projector that was set by agreement with VASP."], "caution": "The crystal's structure or ground state is in some doubt; see the notes after the results.", "structure": {"cell": {"a": 4.01, "c": 19.971}, "sites": [["Pm", "2a", 0, 0, 0], ["Zn", "2c", "1/3", "2/3", 0.25], ["Zn", "4f", "1/3", "2/3", 0.6299], ["P", "2d", "1/3", "2/3", 0.75], ["P", "4f", "1/3", "2/3", 0.0877]], "relaxed_in": "r²SCAN", "starting_structure": "a guess, made by putting other elements into another crystal's structure, and relaxing or resizing it with learned potentials"}, "values": {"mean_charges_e": {"Pm": 1.72, "Zn": 0.66, "P": -1.24}, "charges_of_unlike_sites_e": {"P1": -0.98, "P2": -1.36}, "mean_basin_volumes_Å3": {"Pm": 18.4, "Zn": 14.5, "P": 25.7}}, "ground_state": {"method": "r²SCAN", "program": "our DFT code", "energy_above_hull_meV_per_atom": 0, "magnetic_order_without_4f_moments": "none"}, "notes_on_the_results": {"notes": ["The remaining notes are on the crystal's structure and ground state.", "In r²SCAN, a gap as narrow as this crystal's is often half the real one, or less."]}, "run_times": {"this_property": ["Our DFT code, r²SCAN single point with Bader charges (14 atoms, 162 k-points): 31 s on 4 vCPUs (Intel Xeon)."]}}